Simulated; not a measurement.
{"formula": "LaCu6Al5", "space_group": "Fddd", "property": "orbital make-up of the electronic states", "method": {"name": "r²SCAN, with Löwdin's projections of the states", "program": "our DFT code", "known_error": "In our tests on 61 crystals, our DFT code and VASP agreed within 0.05 eV on a centre and 1 point on a share nine times in ten, but another choice of orbitals often changes a share by 10 to 60% of itself, and typically moves a centre by 0.1 eV, or by 0.3 for an early metal's d and 0.7 for a metal's p."}, "notes": ["Our DFT code projects the states on free atoms' orbitals, made orthogonal by Löwdin's method, and our own script averages over energy, so counts and shares are approximate.", "A shell's centre is the mean energy of the middle 80% of its filled states, over all its element's atoms, and its marks are the means around their 10% and 90% points. Its count includes its share of the bonds, so a formally empty shell has one too.", "Energies are from the Fermi level, and states are counted down to −12 eV, or −17 for La 5d and Al 3p. A shell may have gaps between its marks, so its centre is a mean and needn't be a level. Weight in a distant band can pull a mark far out, and the centre too.", "Densities of states are of both spins, and are converged to about 5%, except beside narrow peaks and in dips. Those at the Fermi level are averaged over about 0.1 eV, so beside a steep edge they take in its tail.", "The rest of the states lies in shells that aren't named, such as most elements' outer s, or in no orbital, as between the atoms. Most metals' empty p shells aren't projected on, so their neighbours' counts and shares take in part of that weight.", "The d shell of La is wide enough to take in part of the neighbours' states, so its weight in the filled states and at the Fermi level can be too high.", "The f shell of La is empty in the free atom, so its count is mixed in from other states, and its weight in the filled states and at the Fermi level depends much on the projection."], "values": {"filled_shells": {"La 5d": {"electrons_per_atom": 2.6, "centre_eV": -2.6, "lower_mark_eV": -6.4, "upper_mark_eV": -0.5}, "La 4f": {"electrons_per_atom": 0.2, "centre_eV": -2.09, "lower_mark_eV": -4.9, "upper_mark_eV": -0.4}, "Cu 3d": {"electrons_per_atom": 9.7, "centre_eV": -3.65, "lower_mark_eV": -4.8, "upper_mark_eV": -2.5}, "Al 3p": {"electrons_per_atom": 2.5, "centre_eV": -3.67, "lower_mark_eV": -7.9, "upper_mark_eV": -0.8}}, "states_at_the_fermi_level_per_eV_per_atom": 0.2, "mean_states_per_eV_per_atom_in_ranges_from_the_fermi_level": {"−1.5 to 0 eV": 0.38, "−0.3 to 0 eV": 0.2, "0 to 0.3 eV": 0.22, "0 to 1.5 eV": 0.28}, "shares_at_the_fermi_level_percent": {"Al 3p": 43, "La 5d": 20, "Cu 3d": 16, "La 4f": 2, "the rest": 18}, "states_at_the_fermi_level_per_eV_per_atom_of_its_element": {"La 5d": 0.5, "La 4f": 0.055, "Cu 3d": 0.066, "Al 3p": 0.21}}, "structure": {"origin_choice": 2, "cell": {"a": 6.608, "b": 14.378, "c": 14.941}, "sites": [["La", "8a", 0.125, 0.125, 0.125], ["Cu", "16d", 0.5, 0.5, 0.5], ["Cu", "32h", 0.0635, 0.0392, 0.3372], ["Al", "8b", 0.125, 0.125, 0.625], ["Al", "32h", 0.0702, 0.3322, 0.0391]], "relaxed_in": "r²SCAN", "starting_structure": "a guess, made by putting other elements into another crystal's structure, and relaxing or resizing it with learned potentials"}, "ground_state": {"method": "r²SCAN", "program": "our DFT code", "energy_above_hull_meV_per_atom": 0, "magnetic_order": "none"}, "notes_on_the_results": {"notes": ["Within 1.5 eV of the Fermi level the density of states, per eV and atom and averaged over about 0.1 eV, is highest (0.56) at −1.00 eV. Within 1.5 eV of the Fermi level it is lowest (0.20) at −0.10 eV."]}, "run_times": {"this_property": ["Our DFT code, r²SCAN single point with density of states (24 atoms, 7×7×7 k-mesh, 12×12×12 k-mesh for the density of states): 2.5 min on 16 vCPUs (Intel Xeon)."]}}